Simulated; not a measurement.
{"formula": "CaB2S4", "space_group": "P2_1/c", "property": "band gap", "method": {"name": "HSE06, without phonons or spin–orbit coupling, but for the values that name the coupling", "program": "dft", "known_error": "In our tests on 150 semiconductors to which it gave 1 to 4 eV, HSE06 missed the measured gap by 0.3 eV on average, and was up to about 1 eV too narrow in ionic ones."}, "values": {"band_gap_eV": 3.88, "gap_type": "direct", "valence_top_at": "Γ", "conduction_bottom_at": "Γ", "least_direct_gap_eV": 3.88, "band_gap_with_spin_orbit_eV": 3.88}, "structure": {"cell": {"a": 6.273, "b": 13.935, "c": 6.106, "beta": 109.83}, "sites": [["Ca", "4e", 0.1911, 0.108, 0.2765], ["B", "4e", 0.2726, 0.7257, 0.8395], ["B", "4e", 0.4722, 0.5821, 0.5864], ["S", "4e", 0.0805, 0.7398, 0.0252], ["S", "4e", 0.255, 0.0037, 0.8681], ["S", "4e", 0.3844, 0.5961, 0.856], ["S", "4e", 0.4625, 0.1968, 0.04]], "relaxed_in": "r²SCAN", "starting_structure": "a guess, made by putting other elements into another crystal's structure, and relaxing or resizing it with learned potentials"}, "ground_state": {"method": "r²SCAN", "program": "dft", "energy_above_hull_meV_per_atom": 14, "band_gap_eV": 3.14, "magnetic_order": "none"}, "notes_on_the_results": {"notes": ["Spin–orbit coupling doesn't change the gap in r²SCAN on this structure, and so is taken not to change HSE06's.", "The remaining notes are on the crystal's structure and ground state.", "Another structure of this formula, one built by analogy with a form of CaGa₂S₄, in space group Cccm, lies 13 meV per atom below the crystal."]}, "run_times": {"this_property": ["HSE06 single point with band energies (28 atoms, 12 k-points, bands at 7 k-points): 19 s on 16 vCPUs (AMD EPYC).", "r²SCAN+SOC single point with band energies (28 atoms, 20 k-points, with a search for the band edges over many further k-points): 22 s on 16 vCPUs (AMD EPYC).", "Together these used 11 vCPU-minutes.", "Of these, the runs added for a study of the band edges with spin–orbit coupling (methods run: r²SCAN+SOC) used 5.9 vCPU-minutes.", "A calculation may also rest on runs that weren't added for it."]}}